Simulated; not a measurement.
{"property": "cleavage", "host": "InP", "host_structure": "zinc-blende", "plane": "(3 1 1)", "series": ["The cleavage of zinc-blende InP", "The cleavage of zinc-blende crystals on (3 1 1)"], "definition": "The work of separation is the energy to part the crystal at a cut, per unit area, and so is the sum of the two new faces' energies. The rigid one moves the two sides apart with no atom relaxed, and the traction is its slope with the opening. The rigid values are those of the cut that is given, which of those that were tried is the weakest rigidly, without spin. The relaxed ones are those of the slab's own cut, which relaxes lower, and to which any reconstruction, or start that names no cut, belongs. The lowest work also counts any wider cell that was searched. Griffith's toughness is the stress intensity at which a sharp mode-I crack on this plane releases the lowest work, by anisotropic elasticity in plane strain. It is given as a range over the directions of the crack's front. It leaves out lattice trapping and plastic flow, so a ductile metal's real toughness is far higher. The z axis is the plane's normal, so a slab's upper face is (3 1 1).", "method": "r²SCAN in VASP 6.6.1 (a patched build), on 22 atoms that are 19.6 Å thick, in a cell of 4.18 × 7.23 Å at 73°, with about 12.5 Å of vacuum once they're apart. The learned potential PET-MAD ranked 3 cuts of the plane's own cell, and searched the lowest for other forms, in 174 relaxations from shakes and bursts of heat. r²SCAN then relaxed the starts that are listed, and every value and structure here is DFT's. No atom was added or removed, and a reconstruction of a longer period would be missed. Proposed forms in which a layer peels off were left out, since in a metastable crystal they begin another phase. So were clean faces on which the search's heat or hard shakes had put an atom on another element's site, or sunk one metal below another, which takes diffusion. The slab's middle, with 6 of its atoms, was held as in the crystal. The rest was relaxed on 20 k-points, and the energy is on 45 k-points, with Gaussian smearing of 0.1 eV and, where its faces differ, a dipole correction. A relaxation had that only if the slab has a gap and its two vacuum levels differ by over 1 eV. The closed cell has the same points in the plane, and its cut was opened by lengthening its third vector, with fewer points along that as it opens. All values are from plane waves to 600 eV and the PAW datasets In_d_GW and P_h. Stresses were corrected for the basis's Pulay stress. Moments, parallel on each face, were tried on the atoms that lose bonds, in the rigid cut and in any low slab with a gap under 0.6 eV. A magnetic state is given if it's over 4 meV lower, so where moments are just setting in, a traction can be too high by a few per cent of the peak. PBEsol and r²SCAN+rVV10 repeated the key energies, and the traction at r²SCAN's peak, as single points on its structures, strained to their own lattices, but for r²SCAN+rVV10, which is on r²SCAN's. HSE06 repeated the relaxed work on the unstrained structures and 8 k-points, with r²SCAN's change to the finer mesh added. The other functionals had the starting moments of r²SCAN's magnetic states, and tried no others. Bader's charges are from critic2. Neighbours are listed out to 3.12 Å, or to 1.22 times the nearest one's distance if that is more, and gaps are those on the k-mesh. There is no spin–orbit coupling, zero-point motion or temperature.", "known_errors": "On the cases calculated so far, the main method missed its check against published measurements, most of them taken from abstracts or at second hand: Griffith's toughness was off by 31% (0.18 MPa√m) at the median of 37 measured planes of brittle crystals, and too low in 25, and the order was right in 92% of the pairs whose measurements differ by over 30%. The plane of lowest toughness was one that is seen to cleave most readily in 36 of 47 crystals. In a sample of planes, a finer k-mesh or a thicker slab moved the work by under 1%, but by 3% where a face reconstructs deeply. Single points in a second code, our DFT code, on the same structures gave most works within 2%, and all within about 4%. With dispersion a slab still attracts its images: twice the vacuum raised such functionals' works by up to 0.013 J/m², which is 3% of a layered crystal's. A harder search of the wider cells was then added wherever a wider form competes, except in metallic elements, but such a plane may have a still lower one. The traction is that of the cut of the lowest rigid work, and on the learned potential another cut's peak is over 10% lower in 4% of planes.", "doubts": ["Some of these results are doubtful; see the notes after them."], "rigid_work_of_separation_J_per_m2": {"r2SCAN": 3.02, "PBEsol": 2.95, "r2SCAN+rVV10": 3.28}, "relaxed_work_of_separation_J_per_m2": {"r2SCAN": 2.19, "PBEsol": 2.04, "r2SCAN+rVV10": 2.45, "HSE06": 2.16}, "agreement_on_the_relaxed_work": "The methods span 0.41 J/m², or 19% of their mean size.", "peak_traction_GPa": {"r2SCAN": 18.8, "PBEsol": 18.2, "r2SCAN+rVV10": 19.4}, "agreement_on_the_traction": "The methods span 1.2 GPa, or 6% of their mean size.", "opening_at_the_peak_r2SCAN_ang": 0.8, "cut": {"bonds_broken_in_the_cell": "3 In–P of 2.56 Å", "outermost_atoms": "1 P on the upper face and 1 In on the lower", "gap_between_its_atomic_planes_ang": 1.34, "bonds_broken_per_nm2": 10.4, "rigid_work_per_broken_bond_r2SCAN_eV": 1.82}, "perfect_crystal_r2SCAN": {"space_group": "F-43m (216)", "conventional_cell_to_which_the_indices_refer": {"a_ang": 5.906}, "gap_eV": 1.02, "atoms": [{"element": "In", "neighbours_ang": "4 P at 2.558", "bader_charge_e": 0.95}, {"element": "P", "neighbours_ang": "4 In at 2.558", "bader_charge_e": -0.95}]}, "rigid_opening_r2SCAN": {"columns": ["opening_ang", "energy_J_per_m2", "traction_GPa", "gap_eV", "largest_moment_muB"], "rows": ["0 | 0.0 | 0.02 | 1.02 | –", "0.15 | 0.058 | 7.31 | 0.94 | –", "0.3 | 0.209 | 12.6 | 0.82 | –", "0.45 | 0.425 | 16.0 | 0.64 | –", "0.6 | 0.682 | 18.0 | 0.41 | –", "0.8 | 1.054 | 18.8 | 0.0 | –", "1.05 | 1.515 | 17.8 | 0.0 | –", "1.4 | 2.077 | 13.8 | 0.0 | –", "1.9 | 2.558 | 6.68 | 0.0 | 0.17", "2.6 | 2.85 | 2.41 | 0.0 | 0.21", "3.6 | 2.987 | 0.5 | 0.0 | 0.22", "apart | 3.024 | – | 0.0 | 0.23"]}, "starts_on_the_coarser_mesh_r2SCAN": [{"start": "the rigid cut", "work_J_per_m2": 2.19, "ended": "as the one given"}, {"start": "the rigid cut", "cut": {"bonds_broken_in_the_cell": "3 In–P of 2.56 Å", "outermost_atoms": "1 P on the upper face and 1 In on the lower", "gap_between_its_atomic_planes_ang": 1.34}, "work_J_per_m2": 2.54}, {"start": "the rigid cut", "cut": {"bonds_broken_in_the_cell": "5 In–P of 2.56 Å", "outermost_atoms": "1 P on the upper face and 1 In on the lower", "shape": "the sides interlock by 0.45 Å"}, "work_J_per_m2": 2.8}, {"start": "the potential's lowest", "cut": {"bonds_broken_in_the_cell": "3 In–P of 2.56 Å", "outermost_atoms": "1 P on the upper face and 1 In on the lower", "gap_between_its_atomic_planes_ang": 1.34}, "work_J_per_m2": 2.31}, {"start": "the potential's lowest", "cut": {"bonds_broken_in_the_cell": "5 In–P of 2.56 Å", "outermost_atoms": "1 P on the upper face and 1 In on the lower", "shape": "the sides interlock by 0.45 Å"}, "work_J_per_m2": 2.61}, {"start": "a trial of moments", "cut": {"bonds_broken_in_the_cell": "3 In–P of 2.56 Å", "outermost_atoms": "1 P on the upper face and 1 In on the lower", "gap_between_its_atomic_planes_ang": 1.34}, "work_J_per_m2": 2.5}, {"start": "a shake of the best", "work_J_per_m2": 2.19}], "relaxed_slab_r2SCAN": {"its_own_cut": {"bonds_broken_in_the_cell": "3 In–P of 2.56 Å", "outermost_atoms": "1 In on the upper face and 1 P on the lower", "gap_between_its_atomic_planes_ang": 0.45}, "slab_gap_eV": 0.0, "work_function_eV": {"upper_face": 3.17, "lower_face": 5.24}, "outermost_atoms_of_the_upper_face": [{"element": "In", "depth_ang": 0.0, "moved_outwards_ang": -0.67, "moved_sideways_ang": 0.94, "neighbours_ang": "2 P at 2.622, 1 In at 3.009", "bader_charge_e": 0.52}, {"element": "P", "depth_ang": 0.48, "moved_outwards_ang": 0.18, "moved_sideways_ang": 0.06, "neighbours_ang": "2 In at 2.622, 2 In at 2.656", "bader_charge_e": -0.95}, {"element": "In", "depth_ang": 1.04, "moved_outwards_ang": 0.07, "moved_sideways_ang": 0.01, "neighbours_ang": "2 P at 2.580, 1 P at 2.654, 1 In at 3.009", "bader_charge_e": 0.74}, {"element": "P", "depth_ang": 2.44, "moved_outwards_ang": 0.01, "moved_sideways_ang": 0.03, "neighbours_ang": "1 In at 2.557, 2 In at 2.580, 1 In at 2.603", "bader_charge_e": -0.95}], "outermost_atoms_of_the_lower_face": [{"element": "P", "depth_ang": 0.0, "moved_outwards_ang": -0.18, "moved_sideways_ang": 1.81, "neighbours_ang": "1 P at 2.240, 2 In at 2.585", "bader_charge_e": -0.45}, {"element": "In", "depth_ang": 0.89, "moved_outwards_ang": 0.27, "moved_sideways_ang": 1.21, "neighbours_ang": "1 P at 2.559, 2 P at 2.585", "bader_charge_e": 0.83}, {"element": "P", "depth_ang": 1.43, "moved_outwards_ang": 0.17, "moved_sideways_ang": 0.24, "neighbours_ang": "1 P at 2.240, 2 In at 2.603", "bader_charge_e": -0.6}], "structure": {"cell_ang": [[4.176, 0.0, 0.0], [2.088, 6.926, 0.0], [0.0, 0.0, 31.6]], "atoms_ang": ["P 0.000 3.073 6.426", "In 4.176 -5.088 7.319", "P 2.088 -2.130 7.858", "In 6.265 -9.403 9.372", "P 4.176 -5.021 9.877", "In 8.353 -12.578 11.119", "P 6.265 -8.162 11.594", "In 10.441 -15.746 12.905", "P 8.353 -11.333 13.373", "In 12.529 -18.889 14.709", "P 10.441 -14.481 15.154", "In 14.617 -22.037 16.490", "P 12.529 -17.629 16.935", "In 16.706 -25.185 18.271", "P 14.617 -20.780 18.727", "In 18.794 -28.334 20.042", "P 16.706 -23.927 20.524", "In 20.882 -31.460 21.856", "P 18.794 -27.102 22.283", "In 22.970 -34.617 23.680", "P 20.882 -30.285 24.241", "In 25.059 -38.721 24.724"]}}, "notes_on_the_results": {"doubts": ["From either of two starts, a single point for PBEsol's value kept under half the moments of the state that it repeats, so it may be another magnetic state's.", "The clean slab relaxed without the dipole correction, though its faces' levels differ by 2.1 eV. With it its ions would move a little, and those levels with them.", "The cut's two faces differ, and charge or a field can pass between them through so thin a slab. The work may then depend on its thickness. The rigid cut has no gap, as is usual for a polar cut, whose work may be much lower with a stepped cut in a larger cell than was searched.", "r²SCAN gave no result in the wider cells, so a reconstruction may have been missed. Our computing time ended before its runs did.", "A form in a wider cell had already reached a work about 17% lower, on the coarser mesh. So the relaxed work isn't this plane's lowest, and no toughness is given."]}, "run_times": ["r²SCAN relaxation of the crystal, in VASP (2 atoms): 186 s on 16 vCPUs (AMD EPYC).", "a search of cuts and their faces on the learned potential PET-MAD (22 atoms): 330 s on 16 vCPUs (Intel Xeon).", "r²SCAN relaxation of a slab, in VASP, 6 runs (22 atoms): 964 to 10,573 s each on 16 vCPUs (AMD EPYC, Intel Xeon).", "r²SCAN trial of moments, in VASP, 6 runs (22 atoms): 1,661 to 3,067 s each on 16 vCPUs (AMD EPYC).", "r²SCAN relaxation of a slab, from a shake, in VASP (22 atoms): 2,917 s on 16 vCPUs (AMD EPYC).", "r²SCAN single point of a slab, in VASP, 6 runs (22 atoms): 506 to 3,811 s each on 16 vCPUs (AMD EPYC).", "r²SCAN single point of the closed cell, in VASP, 2 runs (22 atoms): 128 to 674 s each on 16 vCPUs (AMD EPYC, Intel Xeon).", "r²SCAN single point of a partly opened cut, in VASP, 10 runs (22 atoms): 829 to 8,236 s each on 16 vCPUs (AMD EPYC, Intel Xeon).", "PBEsol relaxation of the crystal, in VASP (2 atoms): 40 s on 16 vCPUs (AMD EPYC).", "PBEsol single point of the closed cell, in VASP (22 atoms): 344 s on 16 vCPUs (Intel Xeon).", "PBEsol single point of a slab, in VASP, 3 runs (22 atoms): 600 to 1,658 s each on 16 vCPUs (AMD EPYC).", "PBEsol single point of a partly opened cut, in VASP (22 atoms): 441 s on 16 vCPUs (AMD EPYC).", "r²SCAN+rVV10 single point of the closed cell, in VASP (22 atoms): 707 s on 16 vCPUs (AMD EPYC).", "r²SCAN+rVV10 single point of a slab, in VASP, 3 runs (22 atoms): 2,348 to 6,094 s each on 16 vCPUs (AMD EPYC, Intel Xeon).", "r²SCAN+rVV10 single point of a partly opened cut, in VASP (22 atoms): 1,142 s on 16 vCPUs (AMD EPYC).", "HSE06 single point of the closed cell, in VASP (22 atoms): 1,366 s on 32 vCPUs (Intel Xeon).", "HSE06 single point of a slab, in VASP (22 atoms): 2,147 s on 32 vCPUs (AMD EPYC).", "a search of faces in a wider cell on the learned potential PET-MAD, 7 runs (44 to 88 atoms): 1,291 to 16,709 s each on 16 vCPUs (AMD EPYC, Intel Xeon).", "r²SCAN relaxation of a slab, in VASP, 10 runs (88 atoms): 11,407 to 22,706 s each on 32 vCPUs (AMD EPYC, Intel Xeon).", "r²SCAN trial of moments, in VASP, 3 runs (88 atoms): 19,144 to 28,816 s each on 32 vCPUs (AMD EPYC, Intel Xeon).", "r²SCAN phonons and stiffness of the unstrained crystal, in VASP (32 atoms): 2,566 s on 32 vCPUs (AMD EPYC)."]}